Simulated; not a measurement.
{"material": "Fm-3m Mg₂Sn(111) on I4/mmm OsAl₂(101)", "family": "junctions of semiconductors and insulators", "design": {"substrate": "OsAl2", "film": "Mg2Sn", "fit": 1}, "method": "One abrupt interface between two stoichiometric slabs in vacuum, at 0 K, with the film strained to the substrate. Indices are on the axes of each space group's standard setting. Each crystal was relaxed beforehand in r²SCAN+rVV10 in VASP. The learned potential PET-MAD ranked its faces and endings, and with D3 chose the arrangement, and but for magnetic metals and some other magnets set the film's thinning and inner displacements and each slab's far face, which DFT holds as they are. r²SCAN+rVV10 in our DFT code (PAW, 480 eV, dipole correction) relaxed up to 6 Å on each side of the interface, and the same atoms of each slab alone, for up to three pairs of endings. The values are those of the pair with the highest work of separation less the cost of its two cuts, which is the potential's less what the bare slabs gain in DFT. Band edges are those of the unstrained bulk crystals in HSE06, plus any spin–orbit shift from r²SCAN in VASP, lined up by the atoms' potentials in each slab's middle, and followed to the interface along any field there.", "check_against_measurements": {"summary": "The valence offsets were compared with published measurements on 103 pairs, whatever face was measured, and the conduction offsets on 40, many of them derived from measured gaps. They were 0.91 and 0.93 eV off (root mean square). Half of the valence offsets were within 0.38 eV, but 19 missed by over 1 eV, and the worst by 3.9 eV. Sorted afterwards, those with a face that is said to be made neutral by a partly filled plane, or with a warning of a field, did no better than predicting no change, and those with a gap of over 6 eV were about 1.2 eV off. The work and the dipole are unchecked. About a fifth of the library was added after this comparison: most of its magnets, ordered alloys and semimetals, every crystal of over 24 atoms, and those with Pr, Nd or a noble gas.", "properties": {"valence offset": {"bar": "missed, with a mean error in a change of 0.92 eV, against a bar of 0.35 and 1.76 for predicting no change", "least_change_taken_as_resolved": "0.95 eV"}, "conduction offset": {"bar": "missed, with a mean error in a change of 0.70 eV, against a bar of 0.35 and 1.42 for predicting no change", "least_change_taken_as_resolved": "0.95 eV"}}}, "known_limit": "Our DFT code often warns that a k-mesh, which is shifted off Γ, lacks the crystal's symmetry. For 107 bulk crystals with that warning, the HSE06 gaps were within 0.1 eV of VASP's. Its effect on the slabs is untested.", "warnings": ["Nothing tests how far the two crystals would react in time, or whether this interface could be grown. Other faces, endings or oxygen contents can give very different values."], "caution": "Some of these results are doubtful; see the notes after them.", "substrate": {"formula": "OsAl2", "space_group": "I4/mmm", "lattice_lengths_A": [3.149, 3.149, 8.285], "face": "(101)", "cells_in_the_ending": 1, "outer_planes_before_relaxing": "Al, Os at 1.0 Å, Al at 2.0 Å, Al at 2.9 Å", "on_the_relaxed_bare_face": "each element's outermost atom lies at a depth of 0.0 Å for Al and 1.0 Å for Os", "hse06_gap_eV": 1.03, "r2scan_rvv10_gap_without_spin_orbit_coupling_eV": 0.5, "spin_orbit_coupling_included": true, "bare_ionisation_energy_eV": 4.57, "bare_electron_affinity_eV": 3.54}, "film": {"formula": "Mg2Sn", "space_group": "Fm-3m", "lattice_lengths_A": [6.737, 6.737, 6.737], "face": "(111)", "cells_in_the_ending": 1, "outer_planes_before_relaxing": "Mg, Sn at 1.0 Å, Mg at 1.9 Å", "on_the_relaxed_bare_face": "each element's outermost atom lies at a depth of 0.0 Å for Mg and 0.7 Å for Sn", "note": "The lattice lengths are the unstrained crystal's, and the bare levels the strained film's.", "hse06_gap_eV": 0.04, "r2scan_rvv10_gap_without_spin_orbit_coupling_eV": 0.2, "spin_orbit_coupling_included": true, "bare_ionisation_energy_eV": 3.18, "bare_electron_affinity_eV": 3.13}, "fit": "5 cells of Mg₂Sn(111) on 7 of OsAl₂(101), with [10-1] along [1-1-1], in 97.7 Å² and 258 atoms; the film is strained by +1.0% and −1.6% in the plane and +0.3% along its normal", "values": {"valence_offset_eV": 0.06, "conduction_offset_eV": -0.94, "work_of_separation_J_per_m2": 1.86, "shortest_distance_across_A": 2.63, "interface_dipole_eV": -1.34, "alignment": "between types I and II, as the two valence edges are nearly level"}, "standard_errors": {"valence_offset_eV": 0.2, "conduction_offset_eV": 0.2, "interface_dipole_eV": 0.2}, "definitions": {"valence_offset_eV": "The film's valence edge less the substrate's.", "conduction_offset_eV": "The film's conduction edge less the substrate's.", "work_of_separation_J_per_m2": "The energy to part the interface into two relaxed slabs, with the film still strained.", "shortest_distance_across_A": "The shortest distance between an atom of the substrate and one of the film.", "interface_dipole_eV": "How far joining raises the film's levels against the substrate's, from where a common vacuum level puts them.", "standard_errors": "Rough allowances for tied endings, a field in a slab, charge in r²SCAN's bands or a semimetal's gap on the k-mesh. They aren't statistical, and leave out the method's own error."}, "search": ["the learned potential PET-MAD, with D3's dispersion, relaxed 32 placings, and has a work of separation of 1.92 J/m² for this one", "OsAl₂ ends, before relaxing and in one cell of its face, in Al, Os at 1.0 Å, Al at 2.0 Å, Al at 2.9 Å", "Mg₂Sn ends, before relaxing and in one cell of its face, in Mg, Sn at 1.0 Å, Mg at 1.9 Å"], "other_endings": [], "bonding": "shortest distance across 2.63 Å (Mg–Al, the film's atom first); contacts within 1.17 times their covalent radii and 0.7 Å of both atoms' shortest: Mg–Al 13.3 per nm² at 2.63–3.04 Å, Mg–Os 9.2 per nm² at 2.70–2.95 Å, Sn–Al 6.1 per nm² at 2.85–3.01 Å, Sn–Os 2.0 per nm² at 2.90–2.91 Å", "structure": {"cell_A": [[1.575, 4.432, 0.0], [-18.895, 8.863, 0.0], [0.0, 0.0, 60.48]], "symbols": "Al Os Al Al Os Al Al Os Al Al Os Al Al Os Al Al Os Al Al Os Al Al Os Al Al Os Al Al Os Al Al Os Al Al Os Al Al Os Al Al Os Al Al Os Al Al Os Al Al Os Al Al Os Al Al Os Al Al Os Al Al Os Al Al Os Al Al Os Al Al Os Al Al Os Al Al Os Al Al Os Al Al Os Al Al Os Al Al Os Al Al Os Al Al Os Al Al Os Al Al Os Al Al Os Al Al Os Al Al Os Al Al Os Al Al Os Al Al Os Al Al Os Al Al Os Al Al Os Al Al Os Al Al Os Al Al Os Al Al Os Al Al Os Al Al Os Al Al Os Al Al Os Al Al Os Al Al Os Al Al Os Al Al Os Al Al Os Al Mg Sn Mg Mg Sn Mg Mg Sn Mg Mg Sn Mg Mg Sn Mg Mg Sn Mg Mg Sn Mg Mg Sn Mg Mg Sn Mg Mg Sn Mg Mg Sn Mg Mg Sn Mg Mg Sn Mg Mg Sn Mg Mg Sn Mg Mg Sn Mg Mg Sn Mg Mg Sn Mg Mg Sn Mg Mg Sn Mg Mg Sn Mg Mg Sn Mg Mg Sn Mg Mg Sn Mg Mg Sn Mg Mg Sn Mg Mg Sn Mg Mg Sn Mg Mg Sn Mg Mg Sn Mg", "substrate_atoms": 168, "positions_from_the_learned_potential_A": [[-14.17, 9.63, 7.48], [-15.74, 7.91, 8.47], [-15.74, 10.54, 9.41], [-17.32, 8.56, 10.32], [-14.17, 11.18, 11.4], [-15.74, 9.37, 12.36], [-15.75, 11.84, 13.34], [-14.17, 10.03, 14.33], [-15.75, 8.22, 15.33], [-15.75, 10.72, 16.28], [-14.17, 8.91, 17.28], [-14.17, 11.53, 18.27], [-15.75, 9.6, 19.22], [-15.75, 12.22, 20.22], [-14.17, 10.41, 21.22], [-15.75, 8.48, 22.17], [-15.75, 11.1, 23.16], [-14.17, 9.29, 24.16], [-14.18, 11.76, 25.13], [-15.75, 9.96, 26.1], [-17.36, 8.17, 27.16], [-14.2, 10.64, 28.05], [-15.74, 8.81, 29.04], [-15.79, 11.48, 30.05], [-11.02, 9.63, 7.48], [-12.59, 7.91, 8.47], [-12.59, 10.54, 9.41], [-14.17, 8.56, 10.32], [-12.6, 6.75, 11.4], [-12.6, 9.37, 12.36], [-14.17, 7.4, 13.34], [-11.02, 10.03, 14.33], [-12.6, 8.22, 15.33], [-12.6, 10.72, 16.28], [-11.02, 8.91, 17.28], [-12.6, 7.1, 18.27], [-12.6, 9.6, 19.22], [-14.17, 7.79, 20.22], [-12.6, 5.98, 21.22], [-12.6, 8.48, 22.17], [-14.17, 6.67, 23.16], [-11.02, 9.29, 24.16], [-12.59, 7.33, 25.12], [-12.58, 9.97, 26.09], [-14.17, 8.17, 27.13], [-12.56, 6.2, 28.04], [-12.56, 8.84, 29.02], [-14.15, 7.1, 29.94], [-6.3, 5.2, 7.48], [-6.3, 7.91, 8.47], [-7.87, 6.11, 9.41], [-7.87, 8.56, 10.32], [-6.3, 6.75, 11.4], [-7.87, 4.94, 12.36], [-7.87, 7.4, 13.34], [-6.3, 5.59, 14.33], [-7.87, 3.79, 15.33], [-7.87, 6.28, 16.28], [-6.3, 4.48, 17.28], [-6.3, 7.1, 18.27], [-7.87, 5.17, 19.22], [-7.87, 7.79, 20.22], [-6.3, 5.98, 21.22], [-7.87, 4.05, 22.17], [-7.87, 6.67, 23.16], [-6.3, 4.86, 24.16], [-6.29, 7.32, 25.13], [-7.87, 5.5, 26.12], [-7.85, 8.12, 27.16], [-6.3, 6.11, 28.13], [-7.9, 4.27, 29.14], [-7.92, 6.92, 30.11], [-9.45, 5.2, 7.48], [-9.45, 7.91, 8.47], [-11.02, 6.11, 9.41], [-11.02, 8.56, 10.32], [-9.45, 6.75, 11.4], [-9.45, 9.37, 12.36], [-11.02, 7.4, 13.34], [-9.45, 5.59, 14.33], [-9.45, 8.22, 15.33], [-11.02, 6.28, 16.28], [-9.45, 4.48, 17.28], [-9.45, 7.1, 18.27], [-9.45, 9.6, 19.22], [-11.02, 7.79, 20.22], [-9.45, 5.98, 21.22], [-9.45, 8.48, 22.17], [-11.02, 6.67, 23.16], [-9.45, 4.86, 24.16], [-9.44, 7.32, 25.12], [-11.0, 5.52, 26.11], [-10.99, 8.16, 27.14], [-9.41, 6.15, 28.06], [-9.41, 8.81, 29.11], [-10.96, 7.03, 30.02], [-3.15, 5.2, 7.48], [-4.72, 3.48, 8.47], [-4.72, 6.11, 9.41], [-6.3, 4.13, 10.32], [-4.72, 2.32, 11.4], [-4.72, 4.94, 12.36], [-6.3, 2.97, 13.34], [-3.15, 5.59, 14.33], [-4.72, 3.79, 15.33], [-4.72, 6.28, 16.28], [-3.15, 4.48, 17.28], [-4.72, 2.67, 18.27], [-4.72, 5.17, 19.22], [-6.3, 3.36, 20.22], [-3.15, 5.98, 21.22], [-4.72, 4.05, 22.17], [-4.72, 6.67, 23.16], [-3.15, 4.86, 24.16], [-4.74, 2.89, 25.12], [-4.74, 5.5, 26.1], [-6.31, 3.67, 27.17], [-3.16, 6.13, 28.04], [-4.76, 4.23, 29.05], [-4.6, 6.72, 30.08], [-17.32, 9.63, 7.48], [-17.32, 12.34, 8.47], [0.0, 1.68, 9.41], [0.0, 4.13, 10.32], [-17.32, 11.18, 11.4], [0.0, 0.51, 12.36], [0.0, 2.97, 13.34], [-17.32, 10.03, 14.33], [-17.32, 12.65, 15.33], [0.0, 1.85, 16.28], [-17.32, 8.91, 17.28], [-17.32, 11.53, 18.27], [0.0, 0.73, 19.22], [0.0, 3.36, 20.22], [-17.32, 10.41, 21.22], [-17.32, 12.91, 22.17], [-0.0, 2.24, 23.16], [-17.32, 9.29, 24.16], [-17.32, 11.76, 25.12], [-0.0, 1.1, 26.09], [-0.01, 3.72, 27.13], [-17.38, 10.63, 28.12], [-17.34, 13.2, 29.04], [-0.11, 2.72, 30.15], [-1.57, 0.76, 7.48], [-1.57, 3.48, 8.47], [-3.15, 1.68, 9.41], [-3.15, 4.13, 10.32], [-1.57, 2.32, 11.4], [-1.57, 4.94, 12.36], [-3.15, 2.97, 13.34], [-1.57, 1.16, 14.33], [-1.57, 3.79, 15.33], [-3.15, 1.85, 16.28], [-0.0, 4.48, 17.28], [-1.57, 2.67, 18.27], [-1.57, 5.17, 19.22], [-3.15, 3.36, 20.22], [-1.57, 1.55, 21.22], [-1.57, 4.05, 22.17], [-3.15, 2.24, 23.16], [-0.0, 4.86, 24.16], [-1.58, 2.9, 25.12], [-1.58, 5.52, 26.08], [-3.16, 3.68, 27.12], [-1.55, 1.74, 28.06], [-1.61, 4.35, 28.99], [-3.1, 2.52, 30.01], [-1.48, 1.83, 53.0], [-2.01, 4.5, 52.33], [-4.12, 2.73, 51.24], [-2.01, 4.49, 49.36], [-4.11, 2.73, 48.35], [-1.49, 1.85, 47.37], [-4.11, 2.72, 45.43], [-1.49, 1.84, 44.45], [-2.02, 4.51, 43.47], [-1.48, 1.84, 41.53], [-2.01, 4.5, 40.55], [-4.12, 2.74, 39.57], [-2.01, 4.49, 37.63], [-4.11, 2.73, 36.65], [-1.49, 1.87, 35.61], [-3.99, 3.15, 33.69], [-1.48, 1.92, 32.67], [-2.11, 4.69, 31.64], [-4.63, 5.38, 53.0], [-6.74, 3.62, 52.33], [-7.27, 6.28, 51.24], [-6.73, 3.61, 49.36], [-7.26, 6.28, 48.35], [-4.64, 5.4, 47.37], [-7.26, 6.27, 45.43], [-4.64, 5.39, 44.45], [-6.74, 3.62, 43.47], [-4.63, 5.38, 41.53], [-6.74, 3.62, 40.55], [-7.27, 6.28, 39.57], [-6.73, 3.61, 37.63], [-7.26, 6.28, 36.65], [-4.66, 5.49, 35.71], [-7.44, 6.81, 33.43], [-4.62, 6.06, 32.9], [-6.34, 4.61, 31.35], [-9.36, 4.49, 53.0], [-9.89, 7.16, 52.33], [-10.42, 9.82, 51.24], [-9.88, 7.15, 49.36], [-10.41, 9.82, 48.35], [-9.37, 4.51, 47.37], [-10.41, 9.81, 45.43], [-9.36, 4.5, 44.45], [-9.89, 7.17, 43.47], [-9.36, 4.49, 41.53], [-9.89, 7.16, 40.55], [-10.42, 9.83, 39.57], [-9.88, 7.15, 37.63], [-10.41, 9.82, 36.65], [-9.3, 4.53, 35.75], [-10.13, 9.29, 33.88], [-9.45, 4.89, 31.61], [-11.07, 9.49, 31.18], [-12.51, 8.04, 53.0], [-13.03, 10.71, 52.33], [-15.14, 8.94, 51.24], [-13.03, 10.7, 49.36], [-15.14, 8.93, 48.35], [-12.52, 8.06, 47.37], [-15.13, 8.93, 45.43], [-12.51, 8.05, 44.45], [-13.04, 10.72, 43.47], [-12.51, 8.04, 41.53], [-13.04, 10.71, 40.55], [-15.14, 8.94, 39.57], [-13.03, 10.7, 37.63], [-15.14, 8.93, 36.65], [-12.53, 8.0, 35.67], [-15.16, 8.49, 33.81], [-12.47, 7.53, 32.77], [-14.16, 9.5, 31.2], [-15.66, 11.58, 53.0], [-17.76, 9.82, 52.33], [0.61, 3.62, 51.24], [-17.76, 9.81, 49.36], [0.61, 3.62, 48.35], [-15.67, 11.6, 47.37], [0.61, 3.61, 45.43], [-15.66, 11.59, 44.45], [-17.76, 9.83, 43.47], [-15.66, 11.59, 41.53], [-17.76, 9.82, 40.55], [0.6, 3.62, 39.57], [-17.76, 9.81, 37.63], [0.61, 3.62, 36.65], [-15.71, 11.57, 35.76], [0.64, 3.61, 33.62], [-15.74, 11.22, 32.94], [-17.51, 9.4, 31.39]], "relaxed_positions_A": [[-14.17, 9.63, 7.48], [-15.74, 7.91, 8.47], [-15.74, 10.54, 9.41], [-17.32, 8.56, 10.32], [-14.17, 11.18, 11.4], [-15.74, 9.37, 12.36], [-15.75, 11.84, 13.34], [-14.17, 10.03, 14.33], [-15.75, 8.22, 15.33], [-15.75, 10.72, 16.28], [-14.17, 8.91, 17.28], [-14.17, 11.53, 18.27], [-15.75, 9.6, 19.22], [-15.75, 12.22, 20.22], [-14.17, 10.41, 21.22], [-15.75, 8.48, 22.17], [-15.75, 11.1, 23.16], [-14.17, 9.29, 24.16], [-14.18, 11.8, 25.13], [-15.75, 9.98, 26.09], [-17.35, 8.18, 27.14], [-14.21, 10.66, 28.04], [-15.74, 8.85, 29.04], [-15.77, 11.5, 30.01], [-11.02, 9.63, 7.48], [-12.59, 7.91, 8.47], [-12.59, 10.54, 9.41], [-14.17, 8.56, 10.32], [-12.6, 6.75, 11.4], [-12.6, 9.37, 12.36], [-14.17, 7.4, 13.34], [-11.02, 10.03, 14.33], [-12.6, 8.22, 15.33], [-12.6, 10.72, 16.28], [-11.02, 8.91, 17.28], [-12.6, 7.1, 18.27], [-12.6, 9.6, 19.22], [-14.17, 7.79, 20.22], [-12.6, 5.98, 21.22], [-12.6, 8.48, 22.17], [-14.17, 6.67, 23.16], [-11.02, 9.29, 24.16], [-12.59, 7.36, 25.12], [-12.58, 9.98, 26.1], [-14.18, 8.18, 27.12], [-12.57, 6.24, 28.05], [-12.57, 8.88, 29.02], [-14.19, 7.1, 29.9], [-6.3, 5.2, 7.48], [-6.3, 7.91, 8.47], [-7.87, 6.11, 9.41], [-7.87, 8.56, 10.32], [-6.3, 6.75, 11.4], [-7.87, 4.94, 12.36], [-7.87, 7.4, 13.34], [-6.3, 5.59, 14.33], [-7.87, 3.79, 15.33], [-7.87, 6.28, 16.28], [-6.3, 4.48, 17.28], [-6.3, 7.1, 18.27], [-7.87, 5.17, 19.22], [-7.87, 7.79, 20.22], [-6.3, 5.98, 21.22], [-7.87, 4.05, 22.17], [-7.87, 6.67, 23.16], [-6.3, 4.86, 24.16], [-6.29, 7.35, 25.12], [-7.87, 5.53, 26.13], [-7.84, 8.14, 27.16], [-6.28, 6.14, 28.13], [-7.89, 4.32, 29.14], [-7.9, 6.96, 30.05], [-9.45, 5.2, 7.48], [-9.45, 7.91, 8.47], [-11.02, 6.11, 9.41], [-11.02, 8.56, 10.32], [-9.45, 6.75, 11.4], [-9.45, 9.37, 12.36], [-11.02, 7.4, 13.34], [-9.45, 5.59, 14.33], [-9.45, 8.22, 15.33], [-11.02, 6.28, 16.28], [-9.45, 4.48, 17.28], [-9.45, 7.1, 18.27], [-9.45, 9.6, 19.22], [-11.02, 7.79, 20.22], [-9.45, 5.98, 21.22], [-9.45, 8.48, 22.17], [-11.02, 6.67, 23.16], [-9.45, 4.86, 24.16], [-9.43, 7.36, 25.13], [-11.0, 5.54, 26.13], [-11.0, 8.18, 27.13], [-9.41, 6.19, 28.06], [-9.41, 8.85, 29.12], [-10.98, 7.06, 30.0], [-3.15, 5.2, 7.48], [-4.72, 3.48, 8.47], [-4.72, 6.11, 9.41], [-6.3, 4.13, 10.32], [-4.72, 2.32, 11.4], [-4.72, 4.94, 12.36], [-6.3, 2.97, 13.34], [-3.15, 5.59, 14.33], [-4.72, 3.79, 15.33], [-4.72, 6.28, 16.28], [-3.15, 4.48, 17.28], [-4.72, 2.67, 18.27], [-4.72, 5.17, 19.22], [-6.3, 3.36, 20.22], [-3.15, 5.98, 21.22], [-4.72, 4.05, 22.17], [-4.72, 6.67, 23.16], [-3.15, 4.86, 24.16], [-4.73, 2.92, 25.12], [-4.75, 5.53, 26.11], [-6.3, 3.69, 27.15], [-3.14, 6.15, 28.03], [-4.74, 4.27, 29.05], [-4.58, 6.76, 30.04], [-17.32, 9.63, 7.48], [-17.32, 12.34, 8.47], [0.0, 1.68, 9.41], [0.0, 4.13, 10.32], [-17.32, 11.18, 11.4], [0.0, 0.51, 12.36], [0.0, 2.97, 13.34], [-17.32, 10.03, 14.33], [-17.32, 12.65, 15.33], [0.0, 1.85, 16.28], [-17.32, 8.91, 17.28], [-17.32, 11.53, 18.27], [0.0, 0.73, 19.22], [0.0, 3.36, 20.22], [-17.32, 10.41, 21.22], [-17.32, 12.91, 22.17], [0.0, 2.24, 23.16], [-17.32, 9.29, 24.16], [-17.32, 11.79, 25.12], [-0.0, 1.13, 26.09], [-0.01, 3.74, 27.11], [-17.38, 10.65, 28.12], [-17.34, 13.22, 29.04], [-0.1, 2.73, 30.13], [-1.57, 0.76, 7.48], [-1.57, 3.48, 8.47], [-3.15, 1.68, 9.41], [-3.15, 4.13, 10.32], [-1.57, 2.32, 11.4], [-1.57, 4.94, 12.36], [-3.15, 2.97, 13.34], [-1.57, 1.16, 14.33], [-1.57, 3.79, 15.33], [-3.15, 1.85, 16.28], [0.0, 4.48, 17.28], [-1.57, 2.67, 18.27], [-1.57, 5.17, 19.22], [-3.15, 3.36, 20.22], [-1.57, 1.55, 21.22], [-1.57, 4.05, 22.17], [-3.15, 2.24, 23.16], [0.0, 4.86, 24.16], [-1.58, 2.93, 25.11], [-1.58, 5.55, 26.08], [-3.15, 3.7, 27.1], [-1.55, 1.75, 28.07], [-1.61, 4.37, 29.0], [-3.1, 2.54, 29.98], [-1.48, 1.83, 53.03], [-2.01, 4.5, 52.36], [-4.12, 2.73, 51.27], [-2.01, 4.49, 49.39], [-4.11, 2.72, 48.38], [-1.49, 1.85, 47.4], [-4.11, 2.72, 45.46], [-1.49, 1.84, 44.48], [-2.02, 4.5, 43.5], [-1.48, 1.83, 41.56], [-2.01, 4.5, 40.58], [-4.12, 2.73, 39.6], [-2.01, 4.49, 37.66], [-4.11, 2.72, 36.68], [-1.47, 1.85, 35.63], [-3.93, 3.2, 33.69], [-1.44, 1.94, 32.68], [-2.06, 4.69, 31.64], [-4.63, 5.37, 53.03], [-6.74, 3.61, 52.36], [-7.27, 6.27, 51.27], [-6.73, 3.6, 49.39], [-7.26, 6.27, 48.38], [-4.64, 5.39, 47.4], [-7.26, 6.26, 45.46], [-4.64, 5.38, 44.48], [-6.74, 3.62, 43.5], [-4.63, 5.37, 41.56], [-6.74, 3.61, 40.58], [-7.27, 6.28, 39.6], [-6.73, 3.6, 37.66], [-7.26, 6.27, 36.68], [-4.65, 5.47, 35.72], [-7.45, 6.86, 33.33], [-4.61, 6.15, 32.89], [-6.28, 4.61, 31.34], [-9.36, 4.48, 53.03], [-9.88, 7.15, 52.36], [-10.42, 9.82, 51.27], [-9.88, 7.15, 49.39], [-10.41, 9.81, 48.38], [-9.37, 4.5, 47.4], [-10.41, 9.81, 45.46], [-9.36, 4.5, 44.48], [-9.89, 7.16, 43.5], [-9.36, 4.49, 41.56], [-9.89, 7.16, 40.58], [-10.42, 9.82, 39.6], [-9.88, 7.15, 37.66], [-10.41, 9.81, 36.68], [-9.33, 4.51, 35.84], [-10.21, 9.26, 33.88], [-9.45, 4.97, 31.52], [-11.09, 9.54, 31.18], [-12.51, 8.03, 53.03], [-13.03, 10.7, 52.36], [-15.14, 8.93, 51.27], [-13.03, 10.69, 49.39], [-15.14, 8.93, 48.38], [-12.52, 8.05, 47.4], [-15.13, 8.92, 45.46], [-12.51, 8.04, 44.48], [-13.04, 10.71, 43.5], [-12.51, 8.03, 41.56], [-13.04, 10.7, 40.58], [-15.14, 8.94, 39.6], [-13.03, 10.69, 37.66], [-15.14, 8.93, 36.68], [-12.56, 8.0, 35.7], [-15.17, 8.51, 33.82], [-12.45, 7.52, 32.82], [-14.19, 9.51, 31.2], [-15.66, 11.57, 53.03], [-17.76, 9.81, 52.36], [0.61, 3.61, 51.27], [-17.76, 9.8, 49.39], [0.61, 3.61, 48.38], [-15.67, 11.6, 47.4], [0.61, 3.6, 45.46], [-15.66, 11.59, 44.48], [-17.76, 9.82, 43.5], [-15.66, 11.58, 41.56], [-17.76, 9.81, 40.58], [0.61, 3.62, 39.6], [-17.75, 9.81, 37.66], [0.61, 3.61, 36.68], [-15.71, 11.55, 35.74], [0.64, 3.64, 33.67], [-15.75, 11.26, 32.92], [-17.49, 9.43, 31.34]], "largest_force_eV_per_A": 0.028}, "notes_on_the_results": {"warnings": ["Alone, the slab of OsAl₂ has states deep in its gap, as a face that isn't fully reconstructed does. Its bare levels, the dipole and the work may therefore be far from a real surface's, and so may the line-up where the crystals hardly bond.", "r²SCAN all but closes Mg₂Sn's gap, so its edges are less sure.", "In r²SCAN's narrower gaps the two crystals' bands overlap, so charge that passes between them may make the offsets too small.", "The joined cell has rearranged, moving an atom of Mg in Mg₂Sn by 3.5 Å, and another search could end elsewhere."]}, "run_times": ["structure search with the learned potential PET-MAD and D3 (258 atoms): 523 s on 16 vCPUs (AMD EPYC).", "r²SCAN+rVV10 potentials and edges of a bulk crystal in our DFT code, 2 runs (3 atoms): 3 to 4 s each on 16 vCPUs (AMD EPYC).", "HSE06 band edges of a bulk crystal in our DFT code, 2 runs (3 atoms): 5 to 6 s each on 16 vCPUs (AMD EPYC).", "r²SCAN+rVV10 relaxation of a slab in our DFT code, 3 runs (90 to 258 atoms): 138 to 1,480 s each on 16 vCPUs (AMD EPYC, Intel Xeon).", "r²SCAN+rVV10 single point of a slab in our DFT code (258 atoms): 588 s on 60 vCPUs (Intel Xeon).", "r²SCAN+rVV10 single point of a slab in our DFT code, 2 runs (90 to 168 atoms): 136 to 221 s each on 16 vCPUs (Intel Xeon)."]}